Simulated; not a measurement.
{"property": "nucleation of a metal on a surface: a small cluster, flat against heaped", "metal": "Mn", "atoms": 4, "substrate": "bare InP(110)", "series": ["Mn clusters on bare InP(110), by the number of atoms", "Clusters of 4 atoms on bare InP(110), by the metal", "Clusters of 4 Mn atoms, by the substrate"], "slab": "The slab was cut from the bulk crystal, with 5 atomic layers and a bare, relaxed back. The lowest 2 are held. Its cell has 60 atoms.", "method": "Plane-wave PAW DFT, with a dipole correction, a 2×2 k-mesh shifted off Γ and 0.03 eV of Gaussian smearing, from which the energies are extrapolated to none. r²SCAN+rVV10 (cutoff 510 eV) chose the structures. PBEsol (420 eV) and rev-vdW-DF2 (420 eV) relaxed those again wherever they give a value, with no wider search. All are on r²SCAN+rVV10's lattice. HSE06+D3(BJ) (420 eV) gives single points on r²SCAN+rVV10's structures. In the DFT code each final energy had a search for lower electronic states with collinear spins, which doesn't try every magnetic order. There is no spin–orbit, zero-point or thermal term, and no vibrations were calculated. The free atom is in each method's lowest state, which needn't be the real atom's.", "search": "The learned potentials PET-MAD-S v1.6.0 and PET-OMat-S v1.0.0 (with D3) and a third one relaxed 582 random, grown and altered starts, some of them as deep as the lone adatom, and any that split or came within 4.3 Å of its periodic image was dropped. r²SCAN+rVV10 at 450 eV on a 1×1 k-mesh shifted off Γ began to relax 46 of their low structures, and went on with 8, of which 4 had the full settings. A potential also chose some of the relaxations' steps, but every structure here ends on DFT's own forces (at most 0.06 eV/Å, or 0.08 in the other relaxed methods). PBEsol's values for the flat cluster of 3 are from another structure, which another search had chosen, and which is 0.24 eV lower in that method. rev-vdW-DF2's values for the flat cluster of 3 are from another structure, which another search had chosen, and which is 0.29 eV lower in that method. HSE06+D3(BJ)'s values for the flat cluster of 4 are from another structure, which another search had chosen, and which is 0.30 eV lower in that method.", "definitions": "A cluster is heaped if an atom sits on top of others, or stands over 1.2 Å above one and clearly further from the slab, so an upright one counts. Any other is called flat, and can be tilted, puckered or even three-dimensional. Either may be a saddle. One under which a bond of the slab has parted counts apart, as reacted. Reactions, alloying and defects weren't searched for. But for their difference, the energies are of the lower of flat and heaped, and a positive binding is a gain.", "known_errors": "This method missed our own marks against measurements. In r²SCAN+rVV10, dimers' binding on metals had a median error of 47% (0.09 eV; always guessing the measured median gives 34%), too strong in 6 of 14, with the right sign in 10 of 11 changes over 0.1 eV. Lone atoms' binding, nearly all on metals, had a median error of 26% (0.53 eV; always guessing the measured median gives 15%), too strong in 21 of 26, with the right sign in 48 of 62 changes over 0.1 eV. Whether the flat cluster of six is the lower gave the observed wetting in 50 of 59 pairs, and wrongly said 'wets' in 9 and 'does not wet' in 0, while guessing that metals alone are wetted gets 50. No nitride, silica or passivated face was among these. A search of twice the effort from another seed, on 25 random pairs of this sort, ended over 0.1 eV lower for 8 of 129 structures and as much higher for 1 (by at most 1.2 eV, or 11% of that one's binding against free atoms). It found 6 forms that the first hadn't, and missed 3. With a denser mesh (and a metal one layer thicker) or a wider sheet, the binding per atom of 12 clusters of four against free atoms moved by at most 0.09 eV (2%). Heaped less flat moved by at most 0.11 eV (10% of its mean size), but for one case whose new search missed the lowest heap, by 2.0 eV.", "doubts": ["Some of these results are doubtful; see the notes after them."], "note": "Its flat form's atoms differ in height by 1.0 Å, so that form isn't a level layer. Its heaped form reaches 1.5 Å deeper than the flat one, into the surface or a hollow of it, and so isn't a mound on top.", "energies_eV": {"heaped less flat, for the whole cluster (positive if flat is lower)": {"r²SCAN+rVV10": -0.75, "PBEsol": -1.0, "rev-vdW-DF2": -0.34, "HSE06+D3(BJ)": -0.92}, "binding per atom, against lone adatoms": {"r²SCAN+rVV10": 0.45, "PBEsol": 0.84, "rev-vdW-DF2": 0.64, "HSE06+D3(BJ)": 0.34}, "binding of the last atom, against a lone adatom": {"r²SCAN+rVV10": 0.92, "PBEsol": 1.62, "rev-vdW-DF2": 0.87}, "binding per atom, against free atoms": {"r²SCAN+rVV10": 2.95, "PBEsol": 3.63, "rev-vdW-DF2": 3.0, "HSE06+D3(BJ)": 2.55}, "binding against two clusters, of 2 and 2 atoms": {"r²SCAN+rVV10": 1.39, "PBEsol": 1.92, "rev-vdW-DF2": 1.18, "HSE06+D3(BJ)": 1.56}}, "agreement_on_the_sign": {"heaped less flat, for the whole cluster (positive if flat is lower)": "all 4 methods agree", "binding per atom, against lone adatoms": "all 4 methods agree"}, "changes_of_form": ["The methods' values for the flat cluster are of unlike magnetic states, whose atoms' moments sum to 0.9 μB in r²SCAN+rVV10, 1.0 μB in PBEsol, 1.0 μB in rev-vdW-DF2 and 9.3 μB in HSE06+D3(BJ).", "The methods' values for the heaped cluster are of unlike magnetic states, whose atoms' moments sum to 8.7 μB in r²SCAN+rVV10, 0.2 μB in PBEsol, 8.1 μB in rev-vdW-DF2 and 9.0 μB in HSE06+D3(BJ)."], "reacted_over_the_lowest_intact_in_r²SCAN+rVV10_eV": -0.79, "structures_in_r²SCAN+rVV10": {"surface_cell_ang": [[12.49, 0.0], [0.0, 11.77]], "flat": {"shape": "planar", "raised_atoms": 0, "distances_between_neighbours_ang": [2.77, 2.88, 2.97], "each_atom's_nearest_in_the_slab_ang": ["P 2.37, P 2.44, P 2.59", "P 2.48, P 2.50, P 2.65, P 2.67, In 2.80, In 2.82", "P 2.44, P 2.52, P 2.70, In 2.72", "P 2.42, P 2.44, P 2.55, In 2.65"], "heights_over_the_clean_slab's_highest_atom_but_H_ang": [-0.1, -0.82, 0.19, -0.42], "largest_move_of_a_slab_atom_but_H_ang": 1.17, "bader_charge_e": 3.26, "atoms'_Hirshfeld_moments_muB": [4.1, -3.9, 4.3, -3.7], "moment_of_the_cell_muB": 2.0, "highest_filled_and_lowest_empty_level_on_the_mesh_from_the_vacuum_eV": [-4.68, -4.33], "binding_within_the_cluster_lifted_off_and_frozen_eV": 2.09, "binding_of_that_frozen_cluster_to_the_slab_eV": 8.95, "distance_to_its_periodic_image_ang": 5.7, "atoms_from_its_middle_ang": ["Mn -1.05 -0.87 0.19", "Mn 1.20 0.77 -0.53", "Mn 3.39 -0.61 0.47", "Mn -3.54 0.70 -0.13"], "nearest_slab_atoms_ang": ["P -3.28 -1.67 0.25", "P 5.13 -2.30 0.30", "P 1.20 -1.81 0.12", "P -5.14 0.45 -1.96", "P 1.08 3.15 0.17", "P 3.16 0.36 -2.04", "P -3.19 3.22 0.11", "P -0.88 0.31 -2.10", "In -5.59 2.30 0.37", "In 3.43 2.10 0.75", "In 1.16 -1.25 -2.46", "In -1.10 1.93 0.60", "In -3.08 -1.20 -2.25", "In -1.38 -3.89 0.52", "In 3.12 -3.58 -0.43", "In 5.34 -1.16 -1.99"]}, "heaped": {"shape": "three-dimensional", "raised_atoms": 1, "distances_between_neighbours_ang": [2.79, 2.79, 2.86], "each_atom's_nearest_in_the_slab_ang": ["P 2.38, P 2.47", "P 2.40, P 2.51, P 2.51, P 2.51", "P 2.38, P 2.47", "P 2.43, P 2.44, In 2.76, In 2.76"], "heights_over_the_clean_slab's_highest_atom_but_H_ang": [0.24, -2.28, 0.24, 0.35], "largest_move_of_a_slab_atom_but_H_ang": 1.33, "bader_charge_e": 3.28, "atoms'_Hirshfeld_moments_muB": [4.3, 4.0, 4.3, -4.0], "moment_of_the_cell_muB": 10.0, "highest_filled_and_lowest_empty_level_on_the_mesh_from_the_vacuum_eV": [-4.78, -3.81], "binding_within_the_cluster_lifted_off_and_frozen_eV": 2.17, "binding_of_that_frozen_cluster_to_the_slab_eV": 9.62, "distance_to_its_periodic_image_ang": 7.9, "atoms_from_its_middle_ang": ["Mn 2.31 -1.06 0.60", "Mn 0.00 1.63 -1.92", "Mn -2.31 -1.06 0.60", "Mn 0.00 0.50 0.71"], "nearest_slab_atoms_ang": ["P 3.95 -2.73 0.18", "P -3.95 -2.73 0.18", "P 0.00 2.86 0.14", "P 0.00 -1.93 0.53", "P 0.00 3.05 -3.99", "P 2.08 0.21 -1.94", "P -2.08 0.21 -1.94", "In 2.49 1.69 0.52", "In -2.49 1.69 0.52", "In 0.00 4.64 -1.88", "In 0.00 -1.44 -2.00", "In 2.23 1.66 -4.06", "In -2.23 1.66 -4.06", "In -4.17 -1.37 -2.00", "In 4.17 -1.37 -2.00"]}, "reacted": {"shape": "three-dimensional", "distances_between_neighbours_ang": [2.85, 2.86, 2.94], "each_atom's_nearest_in_the_slab_ang": ["P 2.40, P 2.46, In 2.74, P 2.76", "P 2.44, P 2.49, P 2.69, In 2.78", "P 2.51, P 2.58, P 2.62, P 2.74, In 2.82, In 2.84", "P 2.42, P 2.44, P 2.50"], "heights_over_the_clean_slab's_highest_atom_but_H_ang": [0.15, 0.1, -0.69, -0.54], "slab_bonds_parted": {"In–P": 2}, "largest_move_of_a_slab_atom_but_H_ang": 3.18, "bader_charge_e": 3.48, "atoms'_Hirshfeld_moments_muB": [4.2, 4.3, -4.0, -4.3], "moment_of_the_cell_muB": 0.0, "highest_filled_and_lowest_empty_level_on_the_mesh_from_the_vacuum_eV": [-4.7, -3.67], "distance_to_its_periodic_image_ang": 7.6, "atoms_from_its_middle_ang": ["Mn 1.77 0.33 0.40", "Mn -2.66 0.26 0.34", "Mn -0.46 1.90 -0.44", "Mn 1.36 -2.49 -0.29"], "nearest_slab_atoms_ang": ["P 3.45 -1.35 0.10", "P -4.46 -1.37 0.17", "P 1.44 -4.33 -1.90", "P -0.41 -0.77 0.13", "P -0.49 4.36 0.09", "P 1.50 1.52 -2.08", "P -2.48 1.49 -2.04", "In 1.93 3.07 0.52", "In -2.89 3.02 0.55", "In -0.49 -0.16 -2.41", "In 0.16 -4.94 1.09", "In -4.63 -0.02 -2.06", "In 3.63 0.04 -2.10"]}}, "states_in_HSE06+D3(BJ)": {"flat": {"moment_of_the_cell_muB": -10.0, "highest_filled_and_lowest_empty_level_on_the_mesh_from_the_vacuum_eV": [-4.55, -3.32]}, "heaped": {"moment_of_the_cell_muB": 10.0, "highest_filled_and_lowest_empty_level_on_the_mesh_from_the_vacuum_eV": [-4.95, -3.43]}, "clean slab": {"band_edges_from_the_vacuum_on_a_2x2_mesh_through_Gamma_eV": [-5.6, -3.9]}, "D3's_part_of_heaped_less_flat_which_can_jump_with_coordination_eV": 0.34}, "lone_adatom": {"binding_against_the_free_atom_eV": {"r²SCAN+rVV10": 2.5, "PBEsol": 2.79, "rev-vdW-DF2": 2.37, "HSE06+D3(BJ)": 2.21}, "in_r²SCAN+rVV10": {"each_atom's_nearest_in_the_slab_ang": ["P 2.59, P 2.59, In 2.69, P 2.79"], "heights_over_the_clean_slab's_highest_atom_but_H_ang": [0.26], "largest_move_of_a_slab_atom_but_H_ang": 0.83, "bader_charge_e": 0.82, "atoms'_Hirshfeld_moments_muB": [4.6], "moment_of_the_cell_muB": 5.0, "highest_filled_and_lowest_empty_level_on_the_mesh_from_the_vacuum_eV": [-4.76, -3.73]}}, "free_atom's_unpaired_electrons": {"r²SCAN+rVV10": 5.0, "PBEsol": 5.0, "rev-vdW-DF2": 5.0, "HSE06+D3(BJ)": 5.0}, "clean_slab_in_r²SCAN+rVV10": {"band_edges_from_the_vacuum_on_a_2x2_mesh_through_Gamma_eV": [-5.41, -4.07]}, "other_runs": "Those of the lone adatom, the clean slab and the other references are in this pair's record of two atoms, and each smaller cluster's in its own.", "notes_on_the_results": {"doubts": ["An atom of the flat cluster of 3 lies 0.9 Å below the slab's highest atom but H, and so in the surface or a hollow of it.", "An atom of the heaped cluster of 3 lies 2.3 Å below the slab's highest atom but H, and so in the surface or a hollow of it.", "Under the flat cluster, a slab atom over 4.5 Å away moved by 1.2 Å, so its energy may include a change of the surface itself.", "An atom of the flat cluster lies 0.8 Å below the slab's highest atom but H, and so in the surface or a hollow of it.", "An atom of the heaped cluster lies 2.3 Å below the slab's highest atom but H, and so in the surface or a hollow of it.", "The lowest cluster of 2 lies at another depth than this size's, by over 1.5 Å. So a binding that counts from such a one includes a change of place, and can be large and of either sign.", "The lone adatom is only metastable. A separate search found one that stretches or opens a bond of the surface, and is more strongly bound by 0.53 eV in r²SCAN+rVV10 (18% of its binding).", "With 2, 3 and 4 Mn a reacted structure lies lower in r²SCAN+rVV10, so the intact ones that the energies use are only metastable.", "The program questioned the state or energy of the flat cluster in HSE06+D3(BJ) (dispersion_reference_change) and the heaped cluster in HSE06+D3(BJ) (dispersion_reference_change)."]}, "run_times": ["relaxations with a learned potential, and not DFT, 5 runs (64 atoms): 1 to 16 s each on one shared H100.", "search for a cluster's structures on the learned potential PET-MAD-S v1.6.0 (64 atoms): 607 s on 8 vCPUs (AMD EPYC).", "search for a cluster's structures on the learned potential PET-OMat-S v1.0.0 (64 atoms): 573 s on 8 vCPUs (AMD EPYC).", "r²SCAN+rVV10 points of a first look at a cluster, in the DFT code, 9 runs (64 atoms): 13 to 17 s each on one H100.", "r²SCAN+rVV10 points of a first look at a cluster (first steps chosen on PET-MAD-S v1.6.0, corrected to them), in the DFT code, 18 runs (64 atoms): 20 to 37 s each on one H100.", "r²SCAN+rVV10 points of a first look at a cluster (first steps chosen on PET-OMat-S v1.0.0, corrected to them), in the DFT code, 19 runs (64 atoms): 17 to 25 s each on one H100.", "r²SCAN+rVV10 points that relax a cluster, in the DFT code, 3 runs (64 atoms): 9 to 13 s each on one H100.", "r²SCAN+rVV10 points that relax a cluster (first steps chosen on PET-OMat-S v1.0.0, corrected to them), in the DFT code, 5 runs (64 atoms): 17 to 50 s each on one H100.", "r²SCAN+rVV10 points that relax a cluster, with the search for lower states, in the DFT code (64 atoms): 62 s on one H100.", "r²SCAN+rVV10 points that relax a cluster, with the search for lower states (first steps chosen on PET-OMat-S v1.0.0, corrected to them), in the DFT code, 3 runs (64 atoms): 40 to 47 s each on one H100.", "search for a cluster's structures at the lone adatom's depth, on the learned potential PET-MAD-S v1.6.0, 3 runs (64 atoms): 107 to 124 s each on 16 vCPUs (AMD EPYC, Intel Xeon).", "search for a cluster's structures at the lone adatom's depth, on the learned potential PET-OMat-S v1.0.0, 3 runs (64 atoms): 91 to 127 s each on 16 vCPUs (AMD EPYC, Intel Xeon).", "PBEsol points that relax a cluster, with the search for lower states (first steps chosen on PET-OMat-S v1.0.0, corrected to them), in the DFT code, 2 runs (64 atoms): 34 to 66 s each on one H100.", "rev-vdW-DF2 points that relax a cluster, with the search for lower states (first steps chosen on PET-OMat-S v1.0.0, corrected to them), in the DFT code, 2 runs (64 atoms): 36 to 41 s each on one H100.", "HSE06+D3(BJ) single point of a cluster on its slab, with the search for lower states, in the DFT code, 2 runs (64 atoms): 62 to 87 s each on one H100.", "r²SCAN+rVV10 single points of a cluster lifted off its slab, with the search for lower states, in the DFT code, 2 runs (4 atoms): 16 to 17 s each on one H100."]}